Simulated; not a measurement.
{"material": "F-43m AlSb(110) on Pm-3m Mg₃NF₃(100)", "family": "junctions of semiconductors and insulators", "design": {"substrate": "Mg3NF3", "film": "AlSb", "fit": 1}, "method": "One abrupt interface between two stoichiometric slabs in vacuum, at 0 K, with the film strained to the substrate. Indices are on the axes of each space group's standard setting. Each crystal was relaxed beforehand in r²SCAN+rVV10 in VASP. The learned potential PET-MAD ranked its faces and endings, and with D3 chose the arrangement, and but for magnetic metals and some other magnets set the film's thinning and inner displacements and each slab's far face, which DFT holds as they are. r²SCAN+rVV10 in our DFT code (PAW, 480 eV, dipole correction) relaxed up to 6 Å on each side of the interface, and the same atoms of each slab alone, for up to three pairs of endings. The values are those of the pair with the highest work of separation less the cost of its two cuts, which is the potential's less what the bare slabs gain in DFT. Band edges are those of the unstrained bulk crystals in HSE06, plus any spin–orbit shift from r²SCAN in VASP, lined up by the atoms' potentials in each slab's middle, and followed to the interface along any field there.", "check_against_measurements": {"summary": "The valence offsets were compared with published measurements on 103 pairs, whatever face was measured, and the conduction offsets on 40, many of them derived from measured gaps. They were 0.91 and 0.93 eV off (root mean square). Half of the valence offsets were within 0.38 eV, but 19 missed by over 1 eV, and the worst by 3.9 eV. Sorted afterwards, those with a face that is said to be made neutral by a partly filled plane, or with a warning of a field, did no better than predicting no change, and those with a gap of over 6 eV were about 1.2 eV off. The work and the dipole are unchecked. About a fifth of the library was added after this comparison: most of its magnets, ordered alloys and semimetals, every crystal of over 24 atoms, and those with Pr, Nd or a noble gas.", "properties": {"valence offset": {"bar": "missed, with a mean error in a change of 0.92 eV, against a bar of 0.35 and 1.76 for predicting no change", "least_change_taken_as_resolved": "0.95 eV"}, "conduction offset": {"bar": "missed, with a mean error in a change of 0.70 eV, against a bar of 0.35 and 1.42 for predicting no change", "least_change_taken_as_resolved": "0.95 eV"}}}, "known_limit": "Our DFT code often warns that a k-mesh, which is shifted off Γ, lacks the crystal's symmetry. For 107 bulk crystals with that warning, the HSE06 gaps were within 0.1 eV of VASP's. Its effect on the slabs is untested.", "warnings": ["Nothing tests how far the two crystals would react in time, or whether this interface could be grown. Other faces, endings or oxygen contents can give very different values."], "substrate": {"formula": "Mg3NF3", "space_group": "Pm-3m", "lattice_lengths_A": [4.181, 4.181, 4.181], "face": "(100)", "cells_in_the_ending": 1, "outer_planes_before_relaxing": "Mg₂NF, MgF₂ at 2.1 Å", "on_the_relaxed_bare_face": "each element's outermost atom lies at a depth of 0.0 Å for F, 0.2 Å for Mg and 0.2 Å for N", "hse06_gap_eV": 5.48, "r2scan_rvv10_gap_without_spin_orbit_coupling_eV": 4.52, "spin_orbit_coupling_included": false, "bare_ionisation_energy_eV": 6.04, "bare_electron_affinity_eV": 0.56}, "film": {"formula": "AlSb", "space_group": "F-43m", "lattice_lengths_A": [6.165, 6.165, 6.165], "face": "(110)", "cells_in_the_ending": 1, "outer_planes_before_relaxing": "AlSb, AlSb at 2.2 Å", "on_the_relaxed_bare_face": "each element's outermost atom lies at a depth of 0.0 Å for Sb and 0.8 Å for Al", "note": "The lattice lengths are the unstrained crystal's, and the bare levels the strained film's.", "hse06_gap_eV": 1.55, "r2scan_rvv10_gap_without_spin_orbit_coupling_eV": 1.45, "spin_orbit_coupling_included": true, "bare_ionisation_energy_eV": 5.01, "bare_electron_affinity_eV": 3.45}, "fit": "2 cells of AlSb(110) on 3 of Mg₃NF₃(100), with [1-10] along [010], in 52.4 Å² and 149 atoms; the film is strained by +1.7% and −4.1% in the plane and +0.3% along its normal", "values": {"valence_offset_eV": 3.09, "conduction_offset_eV": -0.83, "work_of_separation_J_per_m2": 0.74, "shortest_distance_across_A": 1.97, "interface_dipole_eV": 2.06, "alignment": "straddling (type I), with the lower conduction edge in AlSb and the higher valence edge in AlSb"}, "standard_errors": {}, "definitions": {"valence_offset_eV": "The film's valence edge less the substrate's.", "conduction_offset_eV": "The film's conduction edge less the substrate's.", "work_of_separation_J_per_m2": "The energy to part the interface into two relaxed slabs, with the film still strained.", "shortest_distance_across_A": "The shortest distance between an atom of the substrate and one of the film.", "interface_dipole_eV": "How far joining raises the film's levels against the substrate's, from where a common vacuum level puts them."}, "search": ["the learned potential PET-MAD, with D3's dispersion, relaxed 32 placings of 2 pairs of endings, and has a work of separation of 0.76 J/m² for this one", "Mg₃NF₃ ends, before relaxing and in one cell of its face, in Mg₂NF, MgF₂ at 2.1 Å", "AlSb ends, before relaxing and in one cell of its face, in AlSb, AlSb at 2.2 Å"], "other_endings": ["in the same DFT with Mg₃NF₃ ending in MgF₂, Mg₂NF at 2.1 Å, which ranks 0.50 J/m² behind: valence offset +0.13 eV, conduction offset −3.80 eV, dipole −0.19 eV and work of separation 0.24 J/m², with a bare ionisation energy of 5.32 eV for Mg₃NF₃ and Sb–F nearest across (its joined cell's furthest atom, of Al, moved 0.69 Å)"], "bonding": "shortest distance across 1.97 Å (Al–N, the film's atom first); contacts within 1.17 times their covalent radii and 0.7 Å of both atoms' shortest: Al–N 3.8 per nm² at 1.97–1.99 Å, Sb–Mg 7.6 per nm² at 2.94–3.26 Å", "structure": {"cell_A": [[4.181, 0.0, 0.0], [0.0, 12.544, 0.0], [0.0, 0.0, 57.6]], "symbols": "Mg F F Mg Mg N F Mg F F Mg Mg N F Mg F F Mg Mg N F Mg F F Mg Mg N F Mg F F Mg Mg N F Mg F F Mg Mg N F Mg F F Mg Mg N F Mg F F Mg Mg N F Mg F F Mg Mg N F Mg F F Mg Mg N F Mg F F Mg Mg N F Mg F F Mg Mg N F Mg F F Mg Mg N F Mg F F Mg Mg N F Mg F F Mg Mg N F Al Sb Al Sb Al Sb Al Sb Al Sb Al Sb Al Sb Al Sb Al Sb Al Sb Al Sb Al Sb Al Sb Al Sb Al Sb Al Sb Al Sb Al Sb Al Sb Al Sb Al Sb Al Sb", "substrate_atoms": 105, "positions_from_the_learned_potential_A": [[2.09, 2.09, 7.22], [2.08, 12.54, 7.15], [4.18, 2.09, 7.16], [4.18, 2.09, 9.25], [2.09, 12.54, 9.25], [2.09, 2.09, 9.28], [4.18, 12.54, 9.29], [2.09, 2.09, 11.37], [2.09, 12.54, 11.37], [4.18, 2.09, 11.37], [0.0, 2.09, 13.46], [2.09, 0.0, 13.46], [2.09, 2.09, 13.46], [0.0, 0.0, 13.46], [2.09, 2.09, 15.55], [2.09, 0.0, 15.55], [0.0, 2.09, 15.55], [0.0, 2.09, 17.65], [2.09, 0.0, 17.65], [2.09, 2.09, 17.65], [0.0, 0.0, 17.65], [2.09, 2.09, 19.74], [2.09, 0.0, 19.74], [0.0, 2.09, 19.74], [0.0, 2.09, 21.83], [2.09, 0.0, 21.81], [2.09, 2.07, 21.86], [0.0, 0.01, 21.87], [2.09, 2.05, 23.95], [2.09, 12.54, 24.08], [0.0, 2.09, 24.03], [0.01, 2.09, 26.08], [2.1, 12.52, 26.32], [2.1, 2.19, 26.24], [0.0, 12.49, 25.75], [2.09, 6.27, 7.22], [2.08, 4.18, 7.15], [4.18, 6.27, 7.16], [4.18, 6.27, 9.25], [2.09, 4.18, 9.25], [2.09, 6.27, 9.28], [4.18, 4.18, 9.29], [2.09, 6.27, 11.37], [2.09, 4.18, 11.37], [4.18, 6.27, 11.37], [0.0, 6.27, 13.46], [2.09, 4.18, 13.46], [2.09, 6.27, 13.46], [0.0, 4.18, 13.46], [2.09, 6.27, 15.55], [2.09, 4.18, 15.55], [0.0, 6.27, 15.55], [0.0, 6.27, 17.65], [2.09, 4.18, 17.65], [2.09, 6.27, 17.65], [0.0, 4.18, 17.65], [2.09, 6.27, 19.74], [2.09, 4.18, 19.74], [0.0, 6.27, 19.74], [0.0, 6.27, 21.82], [2.09, 4.17, 21.83], [2.09, 6.27, 21.81], [0.0, 4.15, 21.83], [2.09, 6.26, 23.88], [2.09, 4.09, 23.93], [0.0, 6.22, 23.84], [0.01, 6.33, 26.11], [2.1, 4.28, 25.97], [2.1, 6.25, 25.89], [0.01, 4.16, 26.14], [2.09, 10.45, 7.22], [2.08, 8.36, 7.15], [4.18, 10.45, 7.16], [4.18, 10.45, 9.25], [2.09, 8.36, 9.25], [2.09, 10.45, 9.28], [4.18, 8.36, 9.29], [2.09, 10.45, 11.37], [2.09, 8.36, 11.37], [4.18, 10.45, 11.37], [0.0, 10.45, 13.46], [2.09, 8.36, 13.46], [2.09, 10.45, 13.46], [0.0, 8.36, 13.46], [2.09, 10.45, 15.55], [2.09, 8.36, 15.55], [0.0, 10.45, 15.55], [0.0, 10.45, 17.65], [2.09, 8.36, 17.65], [2.09, 10.45, 17.65], [0.0, 8.36, 17.65], [2.09, 10.45, 19.74], [2.09, 8.36, 19.74], [0.0, 10.45, 19.74], [0.0, 10.46, 21.83], [2.09, 8.37, 21.83], [2.09, 10.48, 21.84], [0.0, 8.39, 21.84], [2.09, 10.5, 23.92], [2.09, 8.47, 23.9], [0.0, 10.54, 24.0], [0.0, 10.4, 26.13], [2.1, 8.25, 25.95], [2.1, 10.39, 26.44], [0.0, 8.47, 25.52], [2.09, 2.4, 49.6], [4.18, 1.09, 50.45], [0.01, 12.34, 48.1], [2.09, 10.72, 47.96], [2.09, 2.89, 45.79], [0.0, 1.27, 45.84], [0.0, 12.31, 43.64], [2.09, 10.7, 43.64], [2.09, 2.91, 41.45], [4.18, 1.3, 41.45], [0.0, 12.31, 39.26], [2.09, 10.7, 39.26], [2.09, 2.91, 37.08], [4.18, 1.3, 37.08], [0.0, 12.31, 34.89], [2.09, 10.7, 34.89], [2.09, 3.1, 32.54], [4.18, 1.52, 32.9], [4.18, 12.27, 31.04], [2.09, 10.74, 30.78], [2.1, 2.24, 28.21], [0.01, 0.76, 28.72], [2.09, 8.67, 49.6], [4.18, 7.37, 50.45], [0.01, 6.07, 48.1], [2.09, 4.45, 47.96], [2.09, 9.16, 45.79], [0.0, 7.54, 45.84], [0.0, 6.04, 43.64], [2.09, 4.43, 43.64], [2.09, 9.18, 41.45], [4.18, 7.57, 41.45], [0.0, 6.04, 39.26], [2.09, 4.43, 39.26], [2.09, 9.18, 37.08], [4.18, 7.57, 37.08], [0.0, 6.04, 34.89], [2.09, 4.43, 34.89], [2.1, 9.04, 32.76], [0.01, 7.43, 32.67], [0.01, 6.1, 30.32], [2.1, 4.42, 30.11], [2.1, 9.71, 28.31], [0.0, 8.01, 28.52]], "relaxed_positions_A": [[2.09, 2.09, 7.22], [2.08, 12.54, 7.15], [4.18, 2.09, 7.16], [4.18, 2.09, 9.25], [2.09, 12.54, 9.25], [2.09, 2.09, 9.28], [4.18, 12.54, 9.29], [2.09, 2.09, 11.37], [2.09, 12.54, 11.37], [4.18, 2.09, 11.37], [0.0, 2.09, 13.46], [2.09, 0.0, 13.46], [2.09, 2.09, 13.46], [0.0, 0.0, 13.46], [2.09, 2.09, 15.55], [2.09, 0.0, 15.55], [0.0, 2.09, 15.55], [0.0, 2.09, 17.65], [2.09, 0.0, 17.65], [2.09, 2.09, 17.65], [0.0, 0.0, 17.65], [2.09, 2.09, 19.74], [2.09, 0.0, 19.74], [0.0, 2.09, 19.74], [0.0, 2.09, 21.84], [2.09, 0.0, 21.83], [2.09, 2.07, 21.86], [0.0, 0.01, 21.86], [2.09, 2.05, 23.97], [2.09, 12.54, 24.07], [0.0, 2.1, 24.02], [0.0, 2.09, 26.08], [2.09, 12.52, 26.35], [2.09, 2.18, 26.23], [0.0, 12.51, 25.77], [2.09, 6.27, 7.22], [2.08, 4.18, 7.15], [4.18, 6.27, 7.16], [4.18, 6.27, 9.25], [2.09, 4.18, 9.25], [2.09, 6.27, 9.28], [4.18, 4.18, 9.29], [2.09, 6.27, 11.37], [2.09, 4.18, 11.37], [4.18, 6.27, 11.37], [0.0, 6.27, 13.46], [2.09, 4.18, 13.46], [2.09, 6.27, 13.46], [0.0, 4.18, 13.46], [2.09, 6.27, 15.55], [2.09, 4.18, 15.55], [0.0, 6.27, 15.55], [0.0, 6.27, 17.65], [2.09, 4.18, 17.65], [2.09, 6.27, 17.65], [0.0, 4.18, 17.65], [2.09, 6.27, 19.74], [2.09, 4.18, 19.74], [0.0, 6.27, 19.74], [0.0, 6.27, 21.82], [2.09, 4.17, 21.84], [2.09, 6.27, 21.81], [0.0, 4.15, 21.81], [2.09, 6.26, 23.88], [2.09, 4.08, 23.92], [0.0, 6.21, 23.82], [0.0, 6.32, 26.13], [2.09, 4.28, 25.98], [2.09, 6.25, 25.88], [0.0, 4.15, 26.15], [2.09, 10.45, 7.22], [2.08, 8.36, 7.15], [4.18, 10.45, 7.16], [4.18, 10.45, 9.25], [2.09, 8.36, 9.25], [2.09, 10.45, 9.28], [4.18, 8.36, 9.29], [2.09, 10.45, 11.37], [2.09, 8.36, 11.37], [4.18, 10.45, 11.37], [0.0, 10.45, 13.46], [2.09, 8.36, 13.46], [2.09, 10.45, 13.46], [0.0, 8.36, 13.46], [2.09, 10.45, 15.55], [2.09, 8.36, 15.55], [0.0, 10.45, 15.55], [0.0, 10.45, 17.65], [2.09, 8.36, 17.65], [2.09, 10.45, 17.65], [0.0, 8.36, 17.65], [2.09, 10.45, 19.74], [2.09, 8.36, 19.74], [0.0, 10.45, 19.74], [0.0, 10.46, 21.85], [2.09, 8.37, 21.84], [2.09, 10.48, 21.85], [0.0, 8.39, 21.82], [2.09, 10.49, 23.94], [2.09, 8.47, 23.9], [0.0, 10.54, 24.0], [0.0, 10.4, 26.13], [2.09, 8.23, 25.98], [2.09, 10.39, 26.42], [0.0, 8.48, 25.53], [2.09, 2.4, 49.64], [4.18, 1.1, 50.48], [0.01, 12.35, 48.14], [2.1, 10.72, 47.99], [2.1, 2.89, 45.83], [0.01, 1.27, 45.87], [0.0, 12.32, 43.67], [2.09, 10.7, 43.67], [2.09, 2.91, 41.48], [4.18, 1.3, 41.48], [0.0, 12.32, 39.3], [2.09, 10.7, 39.3], [2.09, 2.91, 37.11], [4.18, 1.3, 37.11], [0.0, 12.32, 34.92], [2.09, 10.7, 34.92], [2.09, 3.1, 32.58], [4.18, 1.53, 32.92], [4.18, 12.26, 31.09], [2.09, 10.74, 30.78], [2.09, 2.24, 28.19], [0.0, 0.74, 28.72], [2.09, 8.68, 49.64], [4.18, 7.37, 50.48], [0.01, 6.07, 48.14], [2.1, 4.45, 47.99], [2.1, 9.16, 45.83], [0.01, 7.54, 45.87], [0.0, 6.04, 43.67], [2.09, 4.43, 43.67], [2.09, 9.18, 41.48], [4.18, 7.57, 41.48], [0.0, 6.04, 39.3], [2.09, 4.43, 39.3], [2.09, 9.18, 37.11], [4.18, 7.57, 37.11], [0.0, 6.04, 34.92], [2.09, 4.43, 34.92], [2.09, 9.04, 32.78], [0.0, 7.43, 32.7], [0.0, 6.09, 30.35], [2.09, 4.41, 30.1], [2.09, 9.73, 28.3], [0.0, 8.04, 28.53]], "largest_force_eV_per_A": 0.023}, "run_times": ["structure search with the learned potential PET-MAD and D3 (149 atoms): 270 s on 16 vCPUs (AMD EPYC).", "r²SCAN+rVV10 potentials and edges of a bulk crystal in our DFT code, 2 runs (2 to 7 atoms): 8 to 17 s each on 16 vCPUs (AMD EPYC, Intel Xeon).", "HSE06 band edges of a bulk crystal in our DFT code, 2 runs (2 to 7 atoms): 4 to 15 s each on 16 vCPUs (AMD EPYC, Intel Xeon).", "r²SCAN+rVV10 relaxation of a slab in our DFT code, 5 runs (44 to 149 atoms): 49 to 1,056 s each on 16 vCPUs (AMD EPYC, Intel Xeon).", "r²SCAN+rVV10 single point of a slab in our DFT code, 5 runs (44 to 149 atoms): 23 to 156 s each on 16 vCPUs (AMD EPYC, Intel Xeon)."]}